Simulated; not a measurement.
{"property": "nucleation of a metal on a surface: a small cluster, flat against heaped", "metal": "Sn", "atoms": 4, "substrate": "Ir(111)", "series": ["Sn clusters on Ir(111), by the number of atoms", "Clusters of 4 atoms on Ir(111), by the metal", "Clusters of 4 Sn atoms, by the substrate"], "slab": "The slab was cut from the bulk crystal, and its lowest 32 atoms are held. Its cell has 64 atoms.", "method": "Plane-wave PAW DFT, with a dipole correction, a 3×3 k-mesh and 0.15 eV of Gaussian smearing, from which the energies are extrapolated to none. r²SCAN+rVV10 (cutoff 570 eV) chose the structures. RPBE (420 eV) and PBEsol (420 eV) relaxed those again wherever they give a value, with no wider search. Each of these has its own lattice constant. In the DFT code each final energy had a search for lower electronic states with collinear spins, which doesn't try every magnetic order. There is no spin–orbit, zero-point or thermal term, and no vibrations were calculated. The free atom is in each method's lowest state, which needn't be the real atom's.", "search": "The learned potentials PET-MAD-S v1.6.0 and PET-OMat-S v1.0.0 (with D3) relaxed 200 random, grown and altered starts, and any that split or came within 4.3 Å of its periodic image was dropped. r²SCAN+rVV10 at 450 eV on a 2×2 k-mesh shifted off Γ began to relax 18 of their low structures, and went on with 8, of which 4 had the full settings. A potential also chose some of the relaxations' steps, but every structure here ends on DFT's own forces (at most 0.06 eV/Å, or 0.08 in the other relaxed methods).", "definitions": "A cluster is heaped if an atom sits on top of others, or stands over 1.2 Å above one and clearly further from the slab, so an upright one counts. Any other is called flat, and can be tilted, puckered or even three-dimensional. Either may be a saddle. One under which a bond of the slab has parted counts apart, as reacted. Reactions, alloying and defects weren't searched for. But for their difference, the energies are of the lower of flat and heaped, and a positive binding is a gain.", "known_errors": "This method missed our own marks against measurements. In r²SCAN+rVV10, dimers' binding on metals had a median error of 47% (0.09 eV; always guessing the measured median gives 34%), too strong in 6 of 14, with the right sign in 10 of 11 changes over 0.1 eV. Lone atoms' binding, nearly all on metals, had a median error of 26% (0.53 eV; always guessing the measured median gives 15%), too strong in 21 of 26, with the right sign in 48 of 62 changes over 0.1 eV. Whether the flat cluster of six is the lower gave the observed wetting in 50 of 59 pairs, and wrongly said 'wets' in 9 and 'does not wet' in 0, while guessing that metals alone are wetted gets 50. No nitride, silica or passivated face was among these. A search of twice the effort from another seed, on 25 random pairs of this sort, ended over 0.1 eV lower for 8 of 129 structures and as much higher for 1 (by at most 1.2 eV, or 11% of that one's binding against free atoms). It found 6 forms that the first hadn't, and missed 3. With a denser mesh (and a metal one layer thicker) or a wider sheet, the binding per atom of 12 clusters of four against free atoms moved by at most 0.09 eV (2%). Heaped less flat moved by at most 0.11 eV (10% of its mean size), but for one case whose new search missed the lowest heap, by 2.0 eV.", "doubts": ["Some of these results are doubtful; see the notes after them."], "energies_eV": {"heaped less flat, for the whole cluster (positive if flat is lower)": {"r²SCAN+rVV10": 2.08, "RPBE": 1.74, "PBEsol": 1.88}, "binding per atom, against lone adatoms": {"r²SCAN+rVV10": 0.04, "RPBE": 0.0, "PBEsol": 0.05}, "binding of the last atom, against a lone adatom": {"r²SCAN+rVV10": -0.01, "RPBE": -0.07, "PBEsol": 0.02}, "binding per atom, against free atoms": {"r²SCAN+rVV10": 4.99, "RPBE": 4.07, "PBEsol": 5.01}, "binding against two clusters, of 2 and 2 atoms": {"r²SCAN+rVV10": -0.03, "RPBE": -0.11, "PBEsol": -0.02}}, "agreement_on_the_sign": {"heaped less flat, for the whole cluster (positive if flat is lower)": "all 3 methods agree", "binding per atom, against lone adatoms": "too close to tell, as a value is within 0.04 eV of zero"}, "structures_in_r²SCAN+rVV10": {"surface_cell_ang": [[10.84, 0.0], [5.42, 9.39]], "flat": {"shape": "planar", "raised_atoms": 0, "distances_between_neighbours_ang": [3.18, 3.35, 3.39], "each_atom's_nearest_in_the_slab_ang": ["Ir 2.67, Ir 2.75, Ir 2.75", "Ir 2.64, Ir 2.70, Ir 2.83", "Ir 2.64, Ir 2.77, Ir 2.80", "Ir 2.68, Ir 2.68, Ir 2.78"], "heights_over_the_clean_slab's_highest_atom_but_H_ang": [2.27, 2.25, 2.28, 2.24], "largest_move_of_a_slab_atom_but_H_ang": 0.09, "bader_charge_e": 2.27, "atoms'_Hirshfeld_moments_muB": [0.0, 0.0, 0.0, 0.0], "moment_of_the_cell_muB": 0.0, "work_function_eV": 4.79, "binding_within_the_cluster_lifted_off_and_frozen_eV": 5.02, "binding_of_that_frozen_cluster_to_the_slab_eV": 14.95, "distance_to_its_periodic_image_ang": 4.7, "atoms_from_its_middle_ang": ["Sn 0.12 -1.22 0.01", "Sn 2.97 1.91 -0.01", "Sn -0.21 2.11 0.02", "Sn -2.88 -2.79 -0.02"], "nearest_slab_atoms_ang": ["Ir -1.41 2.79 -2.23", "Ir 4.10 2.79 -2.23", "Ir 1.38 -1.96 -2.22", "Ir -4.12 -1.91 -2.22", "Ir -2.71 -4.31 -2.22", "Ir 2.72 0.37 -2.21", "Ir -1.37 -1.93 -2.19", "Ir -0.02 0.41 -2.20", "Ir 1.35 2.77 -2.17"]}, "heaped": {"shape": "three-dimensional", "raised_atoms": 1, "distances_between_neighbours_ang": [2.94, 2.94, 2.94, 3.27, 3.27, 3.27], "each_atom's_nearest_in_the_slab_ang": ["Ir 2.56, Ir 2.76, Ir 2.77", "Ir 2.56, Ir 2.76, Ir 2.77", "Ir 4.66", "Ir 2.56, Ir 2.76, Ir 2.77"], "heights_over_the_clean_slab's_highest_atom_but_H_ang": [2.23, 2.23, 4.48, 2.23], "largest_move_of_a_slab_atom_but_H_ang": 0.11, "bader_charge_e": 1.69, "atoms'_Hirshfeld_moments_muB": [0.0, 0.0, 0.0, 0.0], "moment_of_the_cell_muB": 0.0, "work_function_eV": 4.23, "binding_within_the_cluster_lifted_off_and_frozen_eV": 7.92, "binding_of_that_frozen_cluster_to_the_slab_eV": 9.97, "distance_to_its_periodic_image_ang": 7.6, "atoms_from_its_middle_ang": ["Sn -1.63 0.94 -0.56", "Sn 0.00 -1.89 -0.56", "Sn 0.00 0.00 1.69", "Sn 1.64 0.94 -0.56"], "nearest_slab_atoms_ang": ["Ir -2.77 1.60 -2.76", "Ir 0.00 -3.19 -2.76", "Ir 2.77 1.60 -2.76", "Ir -1.39 -0.80 -2.69", "Ir 1.40 -0.81 -2.69", "Ir 0.00 1.61 -2.69"]}}, "lone_adatom": {"binding_against_the_free_atom_eV": {"r²SCAN+rVV10": 4.96, "RPBE": 4.08, "PBEsol": 4.97}, "in_r²SCAN+rVV10": {"each_atom's_nearest_in_the_slab_ang": ["Ir 2.69, Ir 2.69, Ir 2.70"], "heights_over_the_clean_slab's_highest_atom_but_H_ang": [2.22], "largest_move_of_a_slab_atom_but_H_ang": 0.06, "bader_charge_e": 0.68, "atoms'_Hirshfeld_moments_muB": [0.0], "moment_of_the_cell_muB": 0.0, "work_function_eV": 5.2}}, "free_atom's_unpaired_electrons": {"r²SCAN+rVV10": 2.0, "RPBE": 2.0, "PBEsol": 2.0}, "clean_slab_in_r²SCAN+rVV10": {"work_function_eV": 5.57}, "other_runs": "Those of the lone adatom, the clean slab and the other references are in this pair's record of two atoms, and each smaller cluster's in its own.", "notes_on_the_results": {"doubts": ["The program questioned the state or energy of the free atom in PBEsol (fractionally_occupied_shell)."]}, "run_times": ["search for a cluster's structures on the learned potential PET-MAD-S v1.6.0 (68 atoms): 338 s on 8 vCPUs (AMD EPYC).", "search for a cluster's structures on the learned potential PET-OMat-S v1.0.0 (68 atoms): 249 s on 8 vCPUs (AMD EPYC).", "r²SCAN+rVV10 points of a first look at a cluster (first steps chosen on PET-MAD-S v1.6.0, corrected to them), in the DFT code, 11 runs (68 atoms): 17 to 38 s each on one H100.", "r²SCAN+rVV10 points of a first look at a cluster (first steps chosen on PET-OMat-S v1.0.0, corrected to them), in the DFT code, 7 runs (68 atoms): 15 to 19 s each on one H100.", "r²SCAN+rVV10 points that relax a cluster, with the search for lower states (first steps chosen on PET-OMat-S v1.0.0, corrected to them), in the DFT code, 3 runs (68 atoms): 46 to 49 s each on one H100.", "r²SCAN+rVV10 points that relax a cluster, with the search for lower states (first steps chosen on PET-MAD-S v1.6.0, corrected to them), in the DFT code (68 atoms): 56 s on one H100.", "RPBE points that relax a cluster, with the search for lower states (first steps chosen on PET-OMat-S v1.0.0, corrected to them), in the DFT code (68 atoms): 49 s on one H100.", "PBEsol points that relax a cluster, with the search for lower states (first steps chosen on PET-OMat-S v1.0.0, corrected to them), in the DFT code (68 atoms): 24 s on one H100.", "r²SCAN+rVV10 single points of a cluster lifted off its slab, with the search for lower states, in the DFT code, 2 runs (4 atoms): 11 to 21 s each on one H100.", "RPBE points that relax a cluster, with the search for lower states (first steps chosen on PET-MAD-S v1.6.0, corrected to them), in the DFT code (68 atoms): 27 s on one H100.", "PBEsol points that relax a cluster, with the search for lower states (first steps chosen on PET-MAD-S v1.6.0, corrected to them), in the DFT code (68 atoms): 42 s on one H100."]}